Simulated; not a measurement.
{"property": "local vibrational modes of a defect", "host": "wurtzite AlN", "formula": "AlN", "defect": "Si on a site of Al paired with Zr on a site of Al", "symbol": "Si_Al–Zr_Al", "charge": "+1", "space_group_of_the_host": "P6_3mc", "series": ["Local modes of Si on a site of Al paired with another defect, in wurtzite AlN", "Local modes of Si_Al–Zr_Al in wurtzite AlN, by charge", "Local modes of Si_Al–Zr_Al(+1) across hosts"], "method": "Every value is calculated by DFT, and not measured, in the plane-wave PAW program VASP 6.6.1, and is in the meta-GGA r²SCAN unless it's under another method's name. The cell has 72 sites, on the lattice of r²SCAN in our DFT code, with one mean-value k-point, a cutoff of 500 eV and the PAW files Al, N_GW_new, Si and Zr_sv_GW. Its charge has a uniform background, and its forces no correction for that. Each run began with a rough one in PBEsol, from neutral atoms, whose mismatch in charge can set off a BRMIX warning there. The form and spin that it starts from were the lowest at this charge in HSE06, in a search of many sites, shapes and spins in our DFT code, on an earlier build, in which this charge is stable for some Fermi levels. That leaves out states whose carrier spreads into the host's bands. Such a search misses a lower form in about 4% of cases. r²SCAN relaxed that start, and moved the light atom (Si#1) by ±0.02 Å along three axes. The other force constants began as the perfect supercell's in r²SCAN, with guessed springs for new bonds. Those that a local mode needs were then calculated, by further moves along it, until at least 95% of it lay along calculated moves. That analysis is by our own code. To compare methods, the screened hybrid HSE06 and the GGAs PBEsol and RPBE were each set to relax the defect in that cell, and to move one light atom there along its stiffest axis. All keep that one lattice. Each method's own would change its values. There is no dispersion term, spin–orbit coupling, temperature or zero-point expansion of the lattice.", "lab_check": "For modes of heavier atoms, r²SCAN passed a check against 45 measured lines in semiconductors, with none in an oxide. It found no mode for one. Its harmonic values of the rest were 2.0% off on average and 9% at worst, and its changes between defects in one host were 8% off, with the right sign in 269 of the 270 that were over 3%. HSE06 was about 2% off, and PBEsol and RPBE 3 to 4% too low. Over both H and heavier atoms, 45 isotope shifts were 4.6% off. Most of the measured lines were read in abstracts, reviews and tables, and no mode in a gap of the host's bands was among them.", "known_error": "In 95 defects in oxides, nitrides and other crystals with wide gaps, a cell of about twice this size changed local modes by 0.5% on average and 2.6% at most, but for one that relaxed otherwise. A 2×2×2 k-mesh changed those of about 120 defects by 0.2% on average and 3% at most. Harder PAW files at 950 eV changed 115 defects' modes by 0.5% on average and 7% at most. Moving every atom changed three defects' by at most 0.2%. A mode near a band's edge can count as local in one cell and not in another, and one can be missed if it's weakly localised, above all in a gap, or if it lies mostly on a displaced neighbour. Under 1,000 cm⁻¹ HSE06's values, which come from its forces, are now and then rough. ", "definitions": "A local mode here lies outside the perfect crystal's phonon bands (over 1% above their top, or in a gap and 2.5% clear of them), and has at least 30% of its kinetic energy on the light atoms and their neighbours. The defect's other atoms may have modes of their own, which are given apart, and only where they were calculated and lie over 2% above the bands. The point group is that of the atoms within about 3 Å of the defect, to 0.05 Å. Modes that it makes degenerate are given as one, at their mean, since the cell's shape and its k-points can split them, and can lower the point group too. Wavenumbers are harmonic unless they're called anharmonic, and are for each element's commonest isotope. Whether a mode shows in infrared absorption or Raman scattering isn't calculated. A light atom's force constants and own wavenumbers are with every other atom held, along its three principal axes, and aren't lines of a spectrum. Its quartiles are those of the wavenumbers among which its kinetic energy along that axis is shared once all atoms move. Inside the host's bands these are rough, since they rest mostly on the perfect crystal's force constants, and are no sharp lines. A small v is a vacancy.", "structure_in_r²SCAN": {"shape": "One Si lies on a 4-fold site of Al, with 4 N at 1.73 to 1.79 Å. One Zr lies on a 4-fold site of Al, with 5 N at 2.04 to 2.75 Å. Those two atoms are 3.24 Å apart.", "point_group": "C1", "atoms_Å": {"Si#1": "0.000 0.000 0.000", "N#2": "-1.317 -0.926 -0.627", "N#3": "1.448 -0.830 -0.579", "N#4": "-0.068 0.011 1.782", "N#5": "-0.082 1.690 -0.576", "Zr#6": "-3.234 -0.029 -0.244"}, "largest_force_left_eV/Å": 0.004}, "electrons_in_r²SCAN": {"net_spin_μB": 1, "moments_in_the_atoms'_spheres_μB": {"Zr#6": 0.43}, "least_gap_within_one_spin_at_the_k_point_eV": 0.82, "energies_of_other_net_spins_above_it_unrelaxed_eV": {"3 μB": 4.82}}, "top_of_the_host's_phonon_bands_in_r²SCAN": "898 cm⁻¹, from the force constants of a perfect cell of 160 sites. Those lack the long-range field of the longest longitudinal optical waves, which may lie higher, or in a gap. Without that field a gap among the optical bands can also close, and a mode in it then isn't listed.", "local_modes": "In r²SCAN none was found about Si#1, whose motion is shared among the host's own modes, or only weakly localised.", "light_atoms_in_r²SCAN": [{"atom": "Si#1", "neighbours_Å": {"N#2": 1.728, "N#3": 1.767, "N#4": 1.784, "N#5": 1.787}, "principal_axes": [{"axis": "-0.83 -0.46 -0.32", "force_constant_eV/Å²": 35.1, "own_wavenumber_cm⁻¹": 584, "quartiles_cm⁻¹": [340, 510, 770]}, {"axis": "-0.56 0.73 0.40", "force_constant_eV/Å²": 31.6, "own_wavenumber_cm⁻¹": 555, "quartiles_cm⁻¹": [340, 470, 720]}, {"axis": "-0.06 -0.51 0.86", "force_constant_eV/Å²": 29.1, "own_wavenumber_cm⁻¹": 532, "quartiles_cm⁻¹": [290, 440, 700]}]}], "own_wavenumber_of_Si#1_along_its_stiffest_axis": {"by_method_cm⁻¹": {"r²SCAN": 584, "HSE06": 587, "PBEsol": 570, "RPBE": 573}, "methods'_range_as_%_of_their_mean": 3.1}, "bonds_by_method_Å": {"mean from Si#1 to N#2, N#3, N#4 and N#5": {"r²SCAN": 1.767, "HSE06": 1.765, "PBEsol": 1.769, "RPBE": 1.769}}, "host_crystal": {"primitive_cell_Å": ["3.1071 0.0000 0.0000", "-1.5536 2.6908 0.0000", "0.0000 0.0000 4.9789"], "supercell_matrices": {"72 sites": [[-3, -1, -1], [3, 1, -1], [0, -3, 1]]}}, "run_times": ["r²SCAN relaxation, force constants and local modes, in VASP, in the small cell (72 atoms): 1,887 s on 16 vCPUs (AMD EPYC).", "HSE06 relaxation and displacements, in VASP, in the small cell (72 atoms): 1,160 s on 32 vCPUs (AMD EPYC).", "PBEsol relaxation and displacements, in VASP, in the small cell (72 atoms): 328 s on 16 vCPUs (AMD EPYC).", "RPBE relaxation and displacements, in VASP, in the small cell (72 atoms): 203 s on 16 vCPUs (AMD EPYC).", "r²SCAN single point at another spin, in VASP, in the small cell (72 atoms): 161 s on 16 vCPUs (AMD EPYC)."]}